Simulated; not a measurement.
{"material": "P4/nmm SnO(001) on Fdd2 Ag₂O₃(010)", "family": "junctions of semiconductors and insulators", "design": {"substrate": "Ag2O3", "film": "SnO", "fit": 1}, "method": "One abrupt interface between two stoichiometric slabs in vacuum, at 0 K, with the film strained to the substrate. Indices are on the axes of each space group's standard setting. Each crystal was relaxed beforehand in r²SCAN+rVV10 in VASP. The learned potential PET-MAD ranked its faces and endings, and with D3 chose the arrangement, and but for magnetic metals and some other magnets set the film's thinning and inner displacements and each slab's far face, which DFT holds as they are. r²SCAN+rVV10 in our DFT code (PAW, 480 eV, dipole correction) relaxed up to 6 Å on each side of the interface, and the same atoms of each slab alone, for up to three pairs of endings. The values are those of the pair with the highest work of separation less the cost of its two cuts, which is the potential's less what the bare slabs gain in DFT. Band edges are those of the unstrained bulk crystals in HSE06, plus any spin–orbit shift from r²SCAN in VASP, lined up by the atoms' potentials in each slab's middle, and followed to the interface along any field there.", "check_against_measurements": {"summary": "The valence offsets were compared with published measurements on 103 pairs, whatever face was measured, and the conduction offsets on 40, many of them derived from measured gaps. They were 0.91 and 0.93 eV off (root mean square). Half of the valence offsets were within 0.38 eV, but 19 missed by over 1 eV, and the worst by 3.9 eV. Sorted afterwards, those with a face that is said to be made neutral by a partly filled plane, or with a warning of a field, did no better than predicting no change, and those with a gap of over 6 eV were about 1.2 eV off. The work and the dipole are unchecked. About a fifth of the library was added after this comparison: most of its magnets, ordered alloys and semimetals, every crystal of over 24 atoms, and those with Pr, Nd or a noble gas.", "properties": {"valence offset": {"bar": "missed, with a mean error in a change of 0.92 eV, against a bar of 0.35 and 1.76 for predicting no change", "least_change_taken_as_resolved": "0.95 eV"}, "conduction offset": {"bar": "missed, with a mean error in a change of 0.70 eV, against a bar of 0.35 and 1.42 for predicting no change", "least_change_taken_as_resolved": "0.95 eV"}}}, "known_limit": "Our DFT code often warns that a k-mesh, which is shifted off Γ, lacks the crystal's symmetry. For 107 bulk crystals with that warning, the HSE06 gaps were within 0.1 eV of VASP's. Its effect on the slabs is untested.", "warnings": ["Nothing tests how far the two crystals would react in time, or whether this interface could be grown. Other faces, endings or oxygen contents can give very different values."], "caution": "Some of these results are doubtful; see the notes after them.", "substrate": {"formula": "Ag2O3", "space_group": "Fdd2", "lattice_lengths_A": [10.478, 12.9, 3.621], "face": "(010)", "cells_in_the_ending": 1, "outer_planes_before_relaxing": "O, Ag at 0.5 Å, O at 1.1 Å, Ag at 1.7 Å", "on_the_relaxed_bare_face": "each element's outermost atom lies at a depth of 0.0 Å for O and 0.5 Å for Ag", "hse06_gap_eV": 1.7, "r2scan_rvv10_gap_without_spin_orbit_coupling_eV": 0.71, "spin_orbit_coupling_included": true, "bare_ionisation_energy_eV": 7.61, "bare_electron_affinity_eV": 5.91}, "film": {"formula": "SnO", "space_group": "P4/nmm", "lattice_lengths_A": [3.797, 3.797, 4.771], "face": "(001)", "cells_in_the_ending": 1, "outer_planes_before_relaxing": "Sn, O₂ at 1.2 Å, Sn at 2.3 Å", "on_the_relaxed_bare_face": "each element's outermost atom lies at a depth of 0.0 Å for Sn and 1.2 Å for O", "note": "The lattice lengths are the unstrained crystal's, and the bare levels the strained film's.", "hse06_gap_eV": 0.24, "r2scan_rvv10_gap_without_spin_orbit_coupling_eV": -0.01, "spin_orbit_coupling_included": true, "bare_ionisation_energy_eV": 4.37, "bare_electron_affinity_eV": 4.12}, "fit": "4 cells of SnO(001) on 3 of Ag₂O₃(010), with [010] along [103], in 56.9 Å² and 185 atoms; the film is strained by +1.1% and −2.4% in the plane and +0.8% along its normal", "values": {"valence_offset_eV": 1.36, "conduction_offset_eV": -0.1, "work_of_separation_J_per_m2": 3.88, "shortest_distance_across_A": 1.97, "interface_dipole_eV": -1.88, "alignment": "between types I and II, as the two conduction edges are nearly level"}, "standard_errors": {"valence_offset_eV": 0.2, "conduction_offset_eV": 0.2, "interface_dipole_eV": 0.2}, "definitions": {"valence_offset_eV": "The film's valence edge less the substrate's.", "conduction_offset_eV": "The film's conduction edge less the substrate's.", "work_of_separation_J_per_m2": "The energy to part the interface into two relaxed slabs, with the film still strained.", "shortest_distance_across_A": "The shortest distance between an atom of the substrate and one of the film.", "interface_dipole_eV": "How far joining raises the film's levels against the substrate's, from where a common vacuum level puts them.", "standard_errors": "Rough allowances for tied endings, a field in a slab, charge in r²SCAN's bands or a semimetal's gap on the k-mesh. They aren't statistical, and leave out the method's own error."}, "search": ["the learned potential PET-MAD, with D3's dispersion, relaxed 32 placings, and has a work of separation of 4.12 J/m² for this one", "Ag₂O₃ ends, before relaxing and in one cell of its face, in O, Ag at 0.5 Å, O at 1.1 Å, Ag at 1.7 Å", "SnO ends, before relaxing and in one cell of its face, in Sn, O₂ at 1.2 Å, Sn at 2.3 Å"], "other_endings": [], "bonding": "shortest distance across 1.97 Å (Sn–O, the film's atom first); contacts within 1.17 times their covalent radii and 0.7 Å of both atoms' shortest: Sn–O 15.8 per nm² at 1.97–2.08 Å", "structure": {"cell_A": [[-5.431, -5.239, 0.0], [5.431, -5.239, 0.0], [0.0, 0.0, 60.48]], "symbols": "O Ag O Ag O O Ag O Ag O O Ag O Ag O O Ag O Ag O O Ag O Ag O O Ag O Ag O O Ag O Ag O O Ag O Ag O O Ag O Ag O O Ag O Ag O O Ag O Ag O O Ag O Ag O O Ag O Ag O O Ag O Ag O O Ag O Ag O O Ag O Ag O O Ag O Ag O O Ag O Ag O O Ag O Ag O O Ag O Ag O O Ag O Ag O Sn O O Sn Sn O O Sn Sn O O Sn Sn O O Sn Sn O O Sn Sn O O Sn Sn O O Sn Sn O O Sn Sn O O Sn Sn O O Sn Sn O O Sn Sn O O Sn Sn O O Sn Sn O O Sn Sn O O Sn Sn O O Sn Sn O O Sn Sn O O Sn Sn O O Sn Sn O O Sn", "substrate_atoms": 105, "positions_from_the_learned_potential_A": [[0.8, -2.61, 7.64], [-0.58, -1.3, 8.11], [-0.21, -5.21, 8.38], [0.99, -3.8, 9.2], [-1.24, -2.46, 9.78], [1.39, -5.06, 10.79], [3.62, -6.48, 11.28], [0.55, -2.62, 11.9], [-1.83, -4.02, 12.49], [3.21, -5.42, 12.95], [-1.32, -2.8, 14.05], [2.72, -6.62, 14.51], [1.47, -5.24, 15.11], [-0.9, -3.86, 15.71], [0.49, -2.44, 16.17], [-0.41, -5.06, 17.27], [0.0, -1.24, 17.73], [-1.25, -2.62, 18.33], [0.0, -4.0, 18.94], [5.02, -5.42, 19.4], [0.49, -2.8, 20.5], [-0.9, -1.38, 20.96], [-0.34, -5.24, 21.56], [0.91, -3.86, 22.16], [-1.32, -2.44, 22.62], [1.4, -5.06, 23.72], [3.59, -6.48, 24.17], [0.51, -2.57, 25.11], [-1.76, -4.05, 25.43], [3.2, -5.47, 25.87], [-1.35, -3.13, 27.21], [1.8, -6.87, 26.95], [1.35, -5.95, 28.95], [0.09, -4.39, 28.2], [1.29, -3.16, 29.98], [-1.01, -7.85, 7.64], [-2.39, -6.54, 8.11], [3.41, -5.21, 8.38], [-0.82, -9.04, 9.2], [2.38, -2.46, 9.78], [5.01, -5.06, 10.79], [-3.62, -6.48, 11.28], [-1.26, -7.86, 11.9], [1.79, -4.02, 12.49], [-4.03, -5.42, 12.95], [2.3, -2.8, 14.05], [0.91, -1.38, 14.51], [5.09, -5.24, 15.11], [2.72, -3.86, 15.71], [-1.32, -7.68, 16.17], [3.21, -5.06, 17.27], [-1.81, -6.47, 17.73], [2.37, -2.62, 18.33], [3.63, -4.0, 18.94], [-2.22, -5.42, 19.4], [-1.32, -8.04, 20.5], [-2.71, -6.62, 20.96], [3.28, -5.24, 21.56], [-0.9, -9.09, 22.16], [2.3, -2.44, 22.62], [5.02, -5.06, 23.72], [-3.64, -6.44, 24.23], [-1.33, -7.84, 24.87], [1.83, -4.07, 25.45], [-4.13, -5.46, 26.14], [2.23, -3.37, 27.28], [0.07, -1.74, 26.94], [-0.26, -0.92, 28.84], [3.63, -4.78, 28.19], [-1.21, -8.02, 29.7], [2.61, -7.85, 7.64], [1.23, -6.54, 8.11], [-3.83, -5.21, 8.38], [-2.63, -3.8, 9.2], [0.57, -7.7, 9.78], [-2.23, -5.06, 10.79], [-0.0, -6.48, 11.28], [2.36, -7.86, 11.9], [-0.02, -9.26, 12.49], [-0.41, -5.42, 12.95], [0.49, -8.04, 14.05], [-0.9, -6.62, 14.51], [-2.15, -5.24, 15.11], [0.91, -9.09, 15.71], [2.3, -7.68, 16.17], [-4.03, -5.06, 17.27], [1.81, -6.47, 17.73], [0.56, -7.86, 18.33], [-3.62, -4.0, 18.94], [1.4, -5.42, 19.4], [2.3, -8.04, 20.5], [0.91, -6.62, 20.96], [-3.96, -5.24, 21.56], [-2.71, -3.86, 22.16], [0.49, -7.68, 22.62], [-2.22, -5.06, 23.72], [-0.03, -6.46, 24.19], [2.35, -7.86, 24.98], [-0.07, -9.28, 25.39], [-0.46, -5.51, 25.94], [0.15, -8.38, 27.16], [-1.78, -6.99, 27.05], [-2.24, -5.39, 28.63], [-3.83, -4.36, 27.88], [1.64, -8.66, 29.67], [-2.81, -6.76, 52.84], [-1.46, -5.45, 51.67], [-4.18, -5.45, 51.67], [-2.82, -4.14, 50.51], [-2.82, -6.77, 47.93], [-1.46, -5.46, 46.77], [-4.18, -5.46, 46.77], [-2.82, -4.15, 45.61], [-2.82, -6.77, 43.12], [-1.46, -5.46, 41.96], [-4.18, -5.46, 41.96], [-2.82, -4.15, 40.8], [-2.82, -6.77, 38.32], [-1.46, -5.46, 37.15], [-4.18, -5.46, 37.15], [-2.82, -4.15, 35.99], [-3.05, -6.74, 33.3], [-0.67, -5.47, 31.18], [-3.55, -5.71, 31.5], [-2.29, -4.53, 30.43], [-0.1, -4.14, 52.84], [1.26, -2.83, 51.67], [-1.46, -2.83, 51.67], [-0.1, -1.52, 50.51], [-0.1, -4.15, 47.93], [1.25, -2.84, 46.77], [-1.46, -2.84, 46.77], [-0.1, -1.53, 45.61], [-0.1, -4.15, 43.12], [1.25, -2.84, 41.96], [-1.46, -2.84, 41.96], [-0.1, -1.53, 40.8], [-0.1, -4.15, 38.32], [1.25, -2.84, 37.15], [-1.46, -2.84, 37.15], [-0.1, -1.53, 35.99], [0.21, -4.53, 32.88], [0.7, -2.49, 32.59], [-1.56, -2.78, 31.22], [0.22, -1.62, 30.69], [-0.1, -9.38, 52.84], [1.26, -8.07, 51.67], [-1.46, -8.07, 51.67], [-0.1, -6.76, 50.51], [-0.1, -9.39, 47.93], [1.25, -8.08, 46.77], [-1.46, -8.08, 46.77], [-0.1, -6.77, 45.61], [-0.1, -9.39, 43.12], [1.25, -8.08, 41.96], [-1.46, -8.08, 41.96], [-0.1, -6.77, 40.8], [-0.1, -9.39, 38.32], [1.25, -8.08, 37.15], [-1.46, -8.08, 37.15], [-0.1, -6.77, 35.99], [-0.14, -9.27, 33.1], [1.01, -7.8, 32.13], [-1.86, -8.23, 32.48], [0.43, -7.08, 30.29], [2.62, -6.76, 52.84], [3.97, -5.45, 51.67], [1.26, -5.45, 51.67], [2.62, -4.14, 50.51], [2.61, -6.77, 47.93], [3.97, -5.46, 46.77], [1.25, -5.46, 46.77], [2.61, -4.15, 45.61], [2.61, -6.77, 43.12], [3.97, -5.46, 41.96], [1.25, -5.46, 41.96], [2.61, -4.15, 40.8], [2.61, -6.77, 38.32], [3.97, -5.46, 37.15], [1.25, -5.46, 37.15], [2.61, -4.15, 35.99], [2.89, -6.93, 32.8], [4.52, -5.29, 31.51], [1.9, -5.3, 31.85], [2.97, -3.93, 30.75]], "relaxed_positions_A": [[0.8, -2.61, 7.64], [-0.58, -1.3, 8.11], [-0.21, -5.21, 8.38], [0.99, -3.8, 9.2], [-1.24, -2.46, 9.78], [1.39, -5.06, 10.79], [3.62, -6.48, 11.28], [0.55, -2.62, 11.9], [-1.83, -4.02, 12.49], [3.21, -5.42, 12.95], [-1.32, -2.8, 14.05], [2.72, -6.62, 14.51], [1.47, -5.24, 15.11], [-0.9, -3.86, 15.71], [0.49, -2.44, 16.17], [-0.41, -5.06, 17.27], [0.0, -1.24, 17.73], [-1.25, -2.62, 18.33], [0.0, -4.0, 18.94], [5.02, -5.42, 19.4], [0.49, -2.8, 20.5], [-0.9, -1.38, 20.96], [-0.34, -5.24, 21.56], [0.91, -3.86, 22.16], [-1.32, -2.44, 22.62], [1.4, -5.06, 23.72], [3.61, -6.48, 24.18], [0.52, -2.58, 25.1], [-1.77, -4.07, 25.42], [3.16, -5.51, 25.9], [-1.33, -3.18, 27.21], [1.78, -6.91, 26.97], [1.33, -5.95, 28.96], [0.07, -4.43, 28.2], [1.29, -3.15, 30.01], [-1.01, -7.85, 7.64], [-2.39, -6.54, 8.11], [3.41, -5.21, 8.38], [-0.82, -9.04, 9.2], [2.38, -2.46, 9.78], [5.01, -5.06, 10.79], [-3.62, -6.48, 11.28], [-1.26, -7.86, 11.9], [1.79, -4.02, 12.49], [-4.03, -5.42, 12.95], [2.3, -2.8, 14.05], [0.91, -1.38, 14.51], [5.09, -5.24, 15.11], [2.72, -3.86, 15.71], [-1.32, -7.68, 16.17], [3.21, -5.06, 17.27], [-1.81, -6.47, 17.73], [2.37, -2.62, 18.33], [3.63, -4.0, 18.94], [-2.22, -5.42, 19.4], [-1.32, -8.04, 20.5], [-2.71, -6.62, 20.96], [3.28, -5.24, 21.56], [-0.9, -9.09, 22.16], [2.3, -2.44, 22.62], [5.02, -5.06, 23.72], [-3.62, -6.46, 24.23], [-1.32, -7.85, 24.87], [1.81, -4.1, 25.46], [-4.15, -5.49, 26.11], [2.12, -3.46, 27.33], [0.05, -1.75, 26.93], [-0.24, -0.9, 28.86], [3.62, -4.82, 28.19], [-1.21, -7.97, 29.7], [2.61, -7.85, 7.64], [1.23, -6.54, 8.11], [-3.83, -5.21, 8.38], [-2.63, -3.8, 9.2], [0.57, -7.7, 9.78], [-2.23, -5.06, 10.79], [-0.0, -6.48, 11.28], [2.36, -7.86, 11.9], [-0.02, -9.26, 12.49], [-0.41, -5.42, 12.95], [0.49, -8.04, 14.05], [-0.9, -6.62, 14.51], [-2.15, -5.24, 15.11], [0.91, -9.09, 15.71], [2.3, -7.68, 16.17], [-4.03, -5.06, 17.27], [1.81, -6.47, 17.73], [0.56, -7.86, 18.33], [-3.62, -4.0, 18.94], [1.4, -5.42, 19.4], [2.3, -8.04, 20.5], [0.91, -6.62, 20.96], [-3.96, -5.24, 21.56], [-2.71, -3.86, 22.16], [0.49, -7.68, 22.62], [-2.22, -5.06, 23.72], [-0.03, -6.47, 24.19], [2.37, -7.85, 24.99], [-0.07, -9.29, 25.39], [-0.5, -5.54, 25.92], [0.16, -8.42, 27.15], [-1.81, -7.06, 27.11], [-2.09, -5.32, 28.65], [-3.8, -4.39, 27.89], [1.63, -8.68, 29.71], [-2.8, -6.79, 52.75], [-1.44, -5.48, 51.57], [-4.16, -5.48, 51.58], [-2.8, -4.17, 50.41], [-2.8, -6.8, 47.83], [-1.44, -5.49, 46.67], [-4.16, -5.49, 46.67], [-2.8, -4.18, 45.51], [-2.8, -6.8, 43.02], [-1.44, -5.49, 41.86], [-4.16, -5.49, 41.86], [-2.8, -4.18, 40.7], [-2.8, -6.8, 38.22], [-1.44, -5.49, 37.06], [-4.16, -5.49, 37.06], [-2.8, -4.18, 35.9], [-3.05, -6.77, 33.29], [-0.67, -5.46, 31.25], [-3.54, -5.72, 31.51], [-2.29, -4.51, 30.47], [-0.08, -4.17, 52.75], [1.28, -2.86, 51.57], [-1.44, -2.86, 51.58], [-0.08, -1.55, 50.41], [-0.09, -4.18, 47.83], [1.27, -2.87, 46.67], [-1.44, -2.87, 46.67], [-0.09, -1.56, 45.51], [-0.09, -4.18, 43.02], [1.27, -2.87, 41.86], [-1.44, -2.87, 41.86], [-0.09, -1.56, 40.7], [-0.09, -4.18, 38.22], [1.27, -2.87, 37.06], [-1.44, -2.87, 37.06], [-0.09, -1.56, 35.9], [0.26, -4.54, 32.9], [0.7, -2.51, 32.59], [-1.57, -2.73, 31.22], [0.22, -1.61, 30.69], [-0.08, -9.41, 52.75], [1.28, -8.1, 51.57], [-1.44, -8.1, 51.58], [-0.08, -6.79, 50.41], [-0.09, -9.42, 47.83], [1.27, -8.11, 46.67], [-1.44, -8.11, 46.67], [-0.09, -6.8, 45.51], [-0.09, -9.42, 43.02], [1.27, -8.11, 41.86], [-1.44, -8.11, 41.86], [-0.09, -6.8, 40.7], [-0.09, -9.42, 38.22], [1.27, -8.11, 37.06], [-1.44, -8.11, 37.06], [-0.09, -6.8, 35.9], [-0.15, -9.26, 33.11], [1.01, -7.8, 32.16], [-1.87, -8.24, 32.45], [0.44, -7.08, 30.31], [2.63, -6.79, 52.75], [3.99, -5.48, 51.57], [1.27, -5.48, 51.58], [2.63, -4.17, 50.41], [2.63, -6.8, 47.83], [3.99, -5.49, 46.67], [1.27, -5.49, 46.67], [2.63, -4.18, 45.51], [2.63, -6.8, 43.02], [3.99, -5.49, 41.86], [1.27, -5.49, 41.86], [2.63, -4.18, 40.7], [2.63, -6.8, 38.22], [3.99, -5.49, 37.06], [1.27, -5.49, 37.06], [2.63, -4.18, 35.9], [2.9, -6.91, 32.79], [4.55, -5.28, 31.53], [1.91, -5.32, 31.82], [2.99, -3.94, 30.7]], "largest_force_eV_per_A": 0.067}, "notes_on_the_results": {"warnings": ["The slab of Ag₂O₃ carries a field, by which its levels are put 0.19 eV lower at the interface than in its middle. The values are less sure for that.", "The slab of SnO carries a field, by which its levels are put 0.20 eV higher at the interface than in its middle. The values are less sure for that.", "r²SCAN all but closes SnO's gap, so its edges are less sure.", "In r²SCAN's narrower gaps the two crystals' bands overlap, so charge that passes between them may make the offsets too small.", "The joined cell has rearranged, moving an atom of O in Ag₂O₃ by 1.4 Å and an atom of O in SnO by 1.3 Å, and another search could end elsewhere.", "The crystals have begun to react or mix, and the values include that. These atoms have lost at least half of their shortest bonds to their own crystal, and are bonded to the other: 3 O of Ag₂O₃ (from Ag to Sn)."]}, "run_times": ["structure search with the learned potential PET-MAD and D3 (185 atoms): 427 s on 16 vCPUs (AMD EPYC).", "r²SCAN+rVV10 potentials and edges of a bulk crystal in our DFT code, 2 runs (4 to 10 atoms): 7 to 10 s each on 16 vCPUs (Intel Xeon).", "HSE06 band edges of a bulk crystal in our DFT code, 2 runs (4 to 10 atoms): 8 to 29 s each on 16 vCPUs (AMD EPYC, Intel Xeon).", "r²SCAN+rVV10 relaxation of a slab in our DFT code, 3 runs (80 to 185 atoms): 71 to 393 s each on 16 vCPUs (AMD EPYC, Intel Xeon).", "r²SCAN+rVV10 single point of a slab in our DFT code (185 atoms): 375 s on 60 vCPUs (Intel Xeon).", "r²SCAN+rVV10 single point of a slab in our DFT code, 2 runs (80 to 105 atoms): 90 to 94 s each on 16 vCPUs (AMD EPYC, Intel Xeon)."]}